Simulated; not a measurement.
{"material": "Pnma LaFeO₃(110) on P6₃mc BeO(0001)A", "family": "junctions of semiconductors and insulators", "design": {"substrate": "BeO", "film": "LaFeO3", "fit": 1}, "method": "One abrupt interface between two stoichiometric slabs in vacuum, at 0 K, with the film strained to the substrate. Indices are on the axes of each space group's standard setting. Each crystal was relaxed beforehand in r²SCAN+rVV10 in VASP. The learned potential PET-MAD ranked its faces and endings, and with D3 chose the arrangement, and but for magnetic metals and some other magnets set the film's thinning and inner displacements and each slab's far face, which DFT holds as they are. r²SCAN+rVV10 in our DFT code (PAW, 480 eV, dipole correction) relaxed up to 6 Å on each side of the interface, and the same atoms of each slab alone, for up to three pairs of endings. The values are those of the pair with the highest work of separation less the cost of its two cuts, which is the potential's less what the bare slabs gain in DFT. Band edges are those of the unstrained bulk crystals in HSE06, plus any spin–orbit shift from r²SCAN in VASP, lined up by the atoms' potentials in each slab's middle, and followed to the interface along any field there.", "check_against_measurements": {"summary": "The valence offsets were compared with published measurements on 103 pairs, whatever face was measured, and the conduction offsets on 40, many of them derived from measured gaps. They were 0.91 and 0.93 eV off (root mean square). Half of the valence offsets were within 0.38 eV, but 19 missed by over 1 eV, and the worst by 3.9 eV. Sorted afterwards, those with a face that is said to be made neutral by a partly filled plane, or with a warning of a field, did no better than predicting no change, and those with a gap of over 6 eV were about 1.2 eV off. The work and the dipole are unchecked. About a fifth of the library was added after this comparison: most of its magnets, ordered alloys and semimetals, every crystal of over 24 atoms, and those with Pr, Nd or a noble gas.", "properties": {"valence offset": {"bar": "missed, with a mean error in a change of 0.92 eV, against a bar of 0.35 and 1.76 for predicting no change", "least_change_taken_as_resolved": "0.95 eV"}, "conduction offset": {"bar": "missed, with a mean error in a change of 0.70 eV, against a bar of 0.35 and 1.42 for predicting no change", "least_change_taken_as_resolved": "0.95 eV"}}}, "warnings": ["HSE06 can miss a magnet's gap by over 1 eV. It makes those of iron(III)'s and chromium(III)'s oxides too wide, and those of manganese(II)'s compounds too narrow.", "Nothing tests how far the two crystals would react in time, or whether this interface could be grown. Other faces, endings or oxygen contents can give very different values."], "caution": "Some of these results are doubtful; see the notes after them.", "substrate": {"formula": "BeO", "space_group": "P6_3mc", "lattice_lengths_A": [2.689, 2.689, 4.366], "face": "(0001)A", "cells_in_the_ending": 4, "outer_planes_before_relaxing": "O, Be₄ at 1.7 Å, O₄ at 2.2 Å", "on_the_relaxed_bare_face": "each element's outermost atom lies at a depth of 0.0 Å for O and 1.0 Å for Be", "hse06_gap_eV": 9.59, "r2scan_rvv10_gap_without_spin_orbit_coupling_eV": 8.51, "spin_orbit_coupling_included": false, "bare_ionisation_energy_eV": 9.86, "bare_electron_affinity_eV": 0.27}, "film": {"formula": "LaFeO3", "space_group": "Pnma", "lattice_lengths_A": [5.544, 7.82, 5.533], "face": "(110)", "cells_in_the_ending": 1, "outer_planes_before_relaxing": "LaO₂, O at 0.4 Å, Fe₂ at 1.2 Å, LaO₃ at 2.2 Å (the cut goes through a plane of La₂O₅, and leaves it partly filled, with LaO₂)", "on_the_relaxed_bare_face": "each element's outermost atom lies at a depth of 0.0 Å for O, 0.0 Å for La and 1.0 Å for Fe", "space_group_note": "The group is that without the spins. The cell was relaxed in a magnetic order of lower symmetry.", "note": "The lattice lengths are the unstrained crystal's, and the bare levels the strained film's.", "hse06_gap_eV": 3.66, "r2scan_rvv10_gap_without_spin_orbit_coupling_eV": 1.7, "spin_orbit_coupling_included": false, "bare_ionisation_energy_eV": 5.96, "bare_electron_affinity_eV": 2.3}, "fit": "1 cell of LaFeO₃(110) on 8 of BeO(0001)A, with [001] along [11-20], in 50.1 Å² and 224 atoms; the film is strained by −2.8% and −2.8% in the plane and +2.1% along its normal", "values": {"valence_offset_eV": 4.52, "conduction_offset_eV": -1.41, "work_of_separation_J_per_m2": 2.31, "shortest_distance_across_A": 1.51, "interface_dipole_eV": 0.62, "alignment": "straddling (type I), with the lower conduction edge in LaFeO₃ and the higher valence edge in LaFeO₃"}, "standard_errors": {"work_of_separation_J_per_m2": 0.03, "valence_offset_eV": 0.04, "conduction_offset_eV": 0.04, "interface_dipole_eV": 0.22}, "definitions": {"valence_offset_eV": "The film's valence edge less the substrate's.", "conduction_offset_eV": "The film's conduction edge less the substrate's.", "work_of_separation_J_per_m2": "The energy to part the interface into two relaxed slabs, with the film still strained.", "shortest_distance_across_A": "The shortest distance between an atom of the substrate and one of the film.", "interface_dipole_eV": "How far joining raises the film's levels against the substrate's, from where a common vacuum level puts them.", "standard_errors": "Rough allowances for tied endings, a field in a slab, charge in r²SCAN's bands or a semimetal's gap on the k-mesh. They aren't statistical, and leave out the method's own error."}, "search": ["the learned potential PET-MAD, with D3's dispersion, relaxed 96 placings of 6 pairs of endings, and has a work of separation of 2.84 J/m² for this one", "BeO(0001)A is made neutral by a partly filled outer plane, and ends, before relaxing and in 4 cells of its face, in O, Be₄ at 1.7 Å, O₄ at 2.2 Å", "LaFeO₃ ends, before relaxing and in one cell of its face, in LaO₂, O at 0.4 Å, Fe₂ at 1.2 Å, LaO₃ at 2.2 Å (the cut goes through a plane of La₂O₅, and leaves it partly filled, with LaO₂)", "the potential has no spin, and was given Ga in place of Fe"], "other_endings": ["in the same DFT with LaFeO₃ ending in LaO₂, O at 0.5 Å, Fe₂ at 1.3 Å, LaO₃ at 2.3 Å (the cut goes through a plane of La₂O₅, and leaves it partly filled, with LaO₂), which ranks 0.02 J/m² behind: valence offset +4.46 eV, conduction offset −1.48 eV, dipole +0.56 eV and work of separation 2.30 J/m², with a bare ionisation energy of 5.96 eV for LaFeO₃ and O–Be nearest across (its joined cell's furthest atom, of Be, moved 0.77 Å; less sure, for a field in a slab, next to no gap in the joined cell, states deep in a bare slab's gap and a rearranged bare slab)", "in the same DFT with LaFeO₃ ending in another arrangement of the same planes, which ranks 0.04 J/m² behind: valence offset +4.44 eV, conduction offset −1.50 eV, dipole +0.18 eV and work of separation 2.37 J/m², with a bare ionisation energy of 5.60 eV for LaFeO₃ and O–Be nearest across (its joined cell's furthest atom, of Be, moved 0.75 Å; less sure, for a field in a slab, next to no gap in the joined cell, states deep in a bare slab's gap and a rearranged bare slab)", "another pair of endings ties with the first, in this ranking or in the potential's alone, so its values could have come first"], "bonding": "shortest distance across 1.51 Å (O–Be, the film's atom first); contacts within 1.17 times their covalent radii and 0.7 Å of both atoms' shortest: O–Be 6.0 per nm² at 1.51–1.52 Å, Fe–O 4.0 per nm² at 1.93 Å, La–O 12.0 per nm² at 2.56–3.07 Å, La–Be 6.0 per nm² at 2.80–3.28 Å", "magnetism": ["bulk LaFeO₃ is antiferromagnetic, with 4.0 µB on Fe, which came lowest from 4 collinear starts in VASP's r²SCAN before it was relaxed, by 93 meV for each magnetic atom; longer and non-collinear orders weren't tried, and the real crystal's may differ", "in our DFT code's spheres, which differ from VASP's, its magnetic atoms nearest the interface have 3.5 to 3.8 µB on Fe, against 3.4 to 3.6 µB on Fe at the bare face; inside the slab they have 3.7 µB on Fe", "LaFeO₃'s cells are counted as magnetic ones, and its slab's moments needn't cancel", "LaFeO₃'s edges leave out spin–orbit coupling", "with spins started as in the bulk, the joined cell has −0.1 µB, and its parts 0.0"], "moments_of_the_structures_atoms_bohr_magnetons": [0.0, 0.0, 0.0, -0.0, -0.0, -0.0, -0.0, -0.0, -0.0, -0.0, -0.0, 0.0, -0.0, -0.0, -0.0, 0.0, -0.0, -0.0, -0.0, 0.0, 0.0, -0.0, 0.0, -0.0, -0.0, -0.0, -0.0, 0.0, -0.0, -0.0, -0.0, -0.0, -0.0, -0.0, -0.0, 0.0, -0.0, 0.0, 0.0, 0.0, -0.0, 0.0, 0.0, -0.0, 0.0, 0.0, 0.0, 0.0, 0.0, 0.0, 0.0, 0.0, 0.0, 0.0, 0.0, 0.0, 0.0, 0.0, 0.0, 0.0, 0.0, 0.0, 0.0, 0.0, 0.0, 0.0, 0.0, -0.0, 0.0, 0.0, 0.0, 0.11, 0.0, 0.0, 0.0, -0.0, -0.0, -0.0, -0.0, -0.0, -0.0, -0.0, -0.0, 0.0, -0.0, -0.0, -0.0, 0.0, -0.0, -0.0, -0.0, 0.0, 0.0, -0.0, 0.0, -0.0, -0.0, -0.0, -0.0, -0.0, -0.0, -0.0, -0.0, -0.0, -0.0, -0.0, -0.0, 0.0, -0.0, -0.0, -0.0, 0.0, 0.0, 0.0, -0.0, 0.0, -0.0, -0.0, 0.0, 0.0, 0.0, 0.0, 0.0, 0.0, 0.0, 0.0, 0.0, 0.0, 0.0, 0.0, 0.0, 0.0, -0.0, 0.0, -0.0, 0.0, 0.0, 0.0, 0.0, 0.0, 0.0, 0.0, 0.0, 0.09, -0.19, -0.16, -0.01, -0.22, -3.35, -3.53, -0.1, -0.0, -0.09, -0.06, 0.03, 0.0, -0.0, -0.08, 3.68, 3.66, 0.02, -0.0, 0.01, -0.01, 0.01, -0.01, 0.0, -0.01, -3.71, -3.7, -0.01, 0.0, -0.0, 0.0, -0.0, 0.01, -0.0, 0.01, 3.73, 3.72, 0.01, -0.0, 0.01, 0.0, 0.0, -0.0, 0.0, -0.01, -3.74, -3.72, -0.01, 0.0, -0.02, -0.0, -0.01, 0.01, -0.0, 0.01, 3.72, 3.71, 0.02, -0.0, -0.01, -0.01, -0.02, -0.0, 0.0, -0.0, -3.7, -3.66, 0.02, -0.0, 0.03, -0.01, -0.01, 0.1, 0.0, 0.07, 3.51, 3.76, 0.09, -0.0, 0.12, 0.09], "structure": {"cell_A": [[5.377, 0.0, 0.0], [0.0, 9.314, 0.0], [0.0, 0.0, 51.2]], "symbols": "O O O Be Be Be Be O O O O Be Be Be Be O O O O Be Be Be Be O O O O Be Be Be Be O O O O Be Be Be Be O O O O Be Be Be Be O O O O Be Be Be Be O O O O Be Be Be Be O O O O Be Be Be Be O O O O Be Be Be Be O O O O Be Be Be Be O O O O Be Be Be Be O O O O Be Be Be Be O O O O Be Be Be Be O O O O Be Be Be Be O O O O Be Be Be Be O O O O Be Be Be Be O O O O Be Be Be Be O O O La O Fe Fe O La O O O O La O Fe Fe O La O O O O La O Fe Fe O La O O O O La O Fe Fe O La O O O O La O Fe Fe O La O O O O La O Fe Fe O La O O O O La O Fe Fe O La O O O O La O Fe Fe O La O O", "substrate_atoms": 144, "positions_from_the_learned_potential_A": [[2.69, 3.11, 6.74], [1.34, 0.78, 6.74], [5.38, 3.11, 6.74], [1.34, 3.61, 7.26], [2.45, 1.69, 7.26], [4.03, 3.88, 7.15], [0.24, 1.69, 7.26], [1.34, 3.9, 8.84], [2.7, 1.55, 8.84], [4.03, 3.88, 8.89], [5.36, 1.55, 8.84], [4.03, 0.78, 9.39], [2.72, 3.12, 9.4], [1.34, 0.74, 9.4], [5.35, 3.12, 9.39], [4.03, 0.78, 11.03], [2.69, 3.1, 11.03], [1.34, 0.78, 11.03], [-0.0, 3.1, 11.03], [1.34, 3.88, 11.56], [2.69, 1.55, 11.56], [4.03, 3.88, 11.56], [-0.0, 1.55, 11.56], [1.34, 3.88, 13.21], [2.69, 1.55, 13.21], [4.03, 3.88, 13.21], [-0.0, 1.55, 13.21], [4.03, 0.78, 13.75], [2.69, 3.1, 13.75], [1.34, 0.78, 13.75], [-0.0, 3.1, 13.75], [4.03, 0.78, 15.4], [2.69, 3.1, 15.4], [1.34, 0.78, 15.4], [-0.0, 3.1, 15.4], [1.34, 3.88, 15.93], [2.69, 1.55, 15.93], [4.03, 3.88, 15.93], [-0.0, 1.55, 15.93], [1.34, 3.88, 17.58], [2.69, 1.55, 17.58], [4.03, 3.88, 17.58], [-0.0, 1.55, 17.58], [4.03, 0.78, 18.11], [2.69, 3.1, 18.11], [1.34, 0.78, 18.11], [-0.0, 3.1, 18.11], [4.03, 0.78, 19.76], [2.69, 3.1, 19.76], [1.34, 0.78, 19.76], [-0.0, 3.1, 19.76], [1.34, 3.88, 20.3], [2.69, 1.55, 20.3], [4.03, 3.88, 20.3], [-0.0, 1.55, 20.3], [1.34, 3.88, 22.05], [2.69, 1.54, 21.94], [4.03, 3.88, 21.94], [5.37, 1.54, 21.94], [4.03, 0.79, 22.49], [2.77, 3.06, 22.46], [1.34, 0.8, 22.48], [5.3, 3.05, 22.47], [4.02, 0.77, 24.14], [2.69, 3.1, 24.11], [1.34, 0.77, 24.11], [0.01, 3.09, 24.11], [1.35, 3.88, 23.83], [2.66, 1.54, 24.79], [4.05, 3.9, 24.77], [0.0, 1.51, 24.8], [0.04, 1.46, 26.33], [0.0, 7.77, 6.74], [4.03, 5.43, 6.74], [2.69, 7.76, 6.74], [4.03, 8.27, 7.26], [5.14, 6.35, 7.26], [1.34, 8.54, 7.15], [2.93, 6.35, 7.26], [4.03, 8.56, 8.84], [0.01, 6.2, 8.84], [1.34, 8.54, 8.89], [2.67, 6.2, 8.84], [1.34, 5.43, 9.39], [0.03, 7.78, 9.4], [4.03, 5.4, 9.4], [2.66, 7.78, 9.39], [1.34, 5.43, 11.03], [5.38, 7.76, 11.03], [4.03, 5.43, 11.03], [2.69, 7.76, 11.03], [4.03, 8.54, 11.56], [-0.0, 6.21, 11.56], [1.34, 8.54, 11.56], [2.69, 6.21, 11.56], [4.03, 8.54, 13.21], [-0.0, 6.21, 13.21], [1.34, 8.54, 13.21], [2.69, 6.21, 13.21], [1.34, 5.43, 13.75], [5.38, 7.76, 13.75], [4.03, 5.43, 13.75], [2.69, 7.76, 13.75], [1.34, 5.43, 15.4], [5.38, 7.76, 15.4], [4.03, 5.43, 15.4], [2.69, 7.76, 15.4], [4.03, 8.54, 15.93], [-0.0, 6.21, 15.93], [1.34, 8.54, 15.93], [2.69, 6.21, 15.93], [4.03, 8.54, 17.58], [-0.0, 6.21, 17.58], [1.34, 8.54, 17.58], [2.69, 6.21, 17.58], [1.34, 5.43, 18.11], [5.38, 7.76, 18.11], [4.03, 5.43, 18.11], [2.69, 7.76, 18.11], [1.34, 5.43, 19.76], [5.38, 7.76, 19.76], [4.03, 5.43, 19.76], [2.69, 7.76, 19.76], [4.03, 8.54, 20.3], [-0.0, 6.21, 20.3], [1.34, 8.54, 20.3], [2.69, 6.21, 20.3], [4.03, 8.54, 21.98], [5.37, 6.22, 21.95], [1.34, 8.53, 21.98], [2.7, 6.22, 21.95], [1.35, 5.53, 22.46], [5.37, 7.74, 22.45], [4.03, 5.43, 22.53], [2.7, 7.74, 22.45], [1.35, 5.43, 24.1], [5.37, 7.78, 24.17], [4.02, 5.44, 24.14], [2.69, 7.78, 24.17], [4.03, 8.56, 24.4], [5.35, 6.16, 24.79], [1.34, 8.56, 24.32], [2.71, 6.19, 24.82], [0.06, 6.09, 26.29], [1.79, 2.47, 44.46], [4.97, 4.42, 44.26], [4.06, 2.33, 44.38], [5.1, 0.18, 44.32], [4.07, 8.58, 43.19], [1.19, 3.84, 43.37], [2.63, 7.56, 42.81], [4.09, 5.51, 42.36], [3.59, 0.82, 42.21], [0.16, 2.74, 42.21], [2.89, 3.46, 42.23], [1.12, 5.36, 42.16], [1.25, 0.67, 42.28], [5.27, 7.86, 41.93], [1.45, 6.99, 41.17], [4.03, 2.34, 41.08], [2.95, 6.16, 40.29], [1.44, 3.97, 40.1], [1.75, 8.6, 40.1], [5.29, 1.28, 40.01], [2.62, 1.88, 39.85], [4.42, 3.89, 39.94], [4.13, 8.48, 39.79], [0.26, 6.34, 39.65], [4.09, 5.45, 38.84], [1.4, 0.79, 38.84], [2.53, 4.57, 38.05], [4.05, 2.42, 37.83], [3.73, 7.03, 37.75], [0.17, 9.07, 37.74], [2.86, 0.27, 37.63], [1.04, 2.31, 37.63], [1.36, 6.92, 37.55], [5.22, 4.77, 37.32], [1.4, 3.89, 36.54], [4.09, 8.55, 36.53], [2.97, 3.01, 35.75], [1.44, 0.86, 35.52], [1.76, 5.47, 35.44], [5.32, 7.51, 35.44], [2.63, 8.02, 35.32], [4.45, 0.75, 35.32], [4.13, 5.36, 35.24], [0.28, 3.21, 35.01], [4.09, 2.33, 34.23], [1.4, 6.99, 34.23], [2.53, 1.46, 33.44], [4.05, 8.62, 33.22], [3.73, 3.91, 33.14], [0.17, 5.96, 33.13], [2.86, 6.47, 33.01], [1.04, 8.51, 33.02], [1.36, 3.8, 32.93], [5.22, 1.65, 32.71], [1.39, 0.76, 31.91], [4.1, 5.45, 31.88], [2.94, 9.16, 31.16], [1.44, 7.05, 30.86], [1.74, 2.34, 30.86], [5.35, 4.35, 30.95], [2.63, 4.91, 30.8], [4.44, 6.94, 30.66], [4.11, 2.28, 30.65], [0.26, 0.1, 30.48], [4.11, 8.55, 29.6], [1.39, 3.89, 29.74], [2.59, 7.68, 28.74], [4.01, 5.58, 28.28], [3.72, 0.89, 28.71], [0.13, 2.91, 28.58], [2.8, 3.39, 28.49], [1.06, 5.44, 28.62], [1.32, 0.72, 28.33], [5.35, 8.03, 28.15], [1.29, 6.93, 27.47], [4.01, 2.21, 27.34], [2.64, 6.21, 26.36], [1.29, 3.84, 26.64], [2.56, 1.59, 26.31], [4.1, 3.85, 26.31]], "relaxed_positions_A": [[2.69, 3.11, 6.74], [1.34, 0.78, 6.74], [5.38, 3.11, 6.74], [1.34, 3.61, 7.26], [2.45, 1.69, 7.26], [4.03, 3.88, 7.15], [0.24, 1.69, 7.26], [1.34, 3.9, 8.84], [2.7, 1.55, 8.84], [4.03, 3.88, 8.89], [5.36, 1.55, 8.84], [4.03, 0.78, 9.39], [2.72, 3.12, 9.4], [1.34, 0.74, 9.4], [5.35, 3.12, 9.39], [4.03, 0.78, 11.03], [2.69, 3.1, 11.03], [1.34, 0.78, 11.03], [0.0, 3.1, 11.03], [1.34, 3.88, 11.56], [2.69, 1.55, 11.56], [4.03, 3.88, 11.56], [0.0, 1.55, 11.56], [1.34, 3.88, 13.21], [2.69, 1.55, 13.21], [4.03, 3.88, 13.21], [0.0, 1.55, 13.21], [4.03, 0.78, 13.75], [2.69, 3.1, 13.75], [1.34, 0.78, 13.75], [0.0, 3.1, 13.75], [4.03, 0.78, 15.4], [2.69, 3.1, 15.4], [1.34, 0.78, 15.4], [0.0, 3.1, 15.4], [1.34, 3.88, 15.93], [2.69, 1.55, 15.93], [4.03, 3.88, 15.93], [0.0, 1.55, 15.93], [1.34, 3.88, 17.58], [2.69, 1.55, 17.58], [4.03, 3.88, 17.58], [0.0, 1.55, 17.58], [4.03, 0.78, 18.11], [2.69, 3.1, 18.11], [1.34, 0.78, 18.11], [0.0, 3.1, 18.11], [4.03, 0.78, 19.76], [2.69, 3.1, 19.76], [1.34, 0.78, 19.76], [0.0, 3.1, 19.76], [1.34, 3.88, 20.3], [2.69, 1.55, 20.3], [4.03, 3.88, 20.3], [0.0, 1.55, 20.3], [1.35, 3.88, 22.01], [2.69, 1.54, 21.92], [4.04, 3.88, 21.92], [5.37, 1.54, 21.92], [4.03, 0.78, 22.49], [2.76, 3.06, 22.46], [1.34, 0.79, 22.48], [5.31, 3.06, 22.46], [4.02, 0.76, 24.12], [2.69, 3.1, 24.08], [1.34, 0.76, 24.08], [0.01, 3.09, 24.08], [1.35, 3.88, 23.9], [2.66, 1.53, 24.79], [4.05, 3.91, 24.77], [0.0, 1.5, 24.8], [0.05, 1.44, 26.3], [0.0, 7.77, 6.74], [4.03, 5.43, 6.74], [2.69, 7.76, 6.74], [4.03, 8.27, 7.26], [5.14, 6.35, 7.26], [1.34, 8.54, 7.15], [2.93, 6.35, 7.26], [4.03, 8.56, 8.84], [0.01, 6.2, 8.84], [1.34, 8.54, 8.89], [2.67, 6.2, 8.84], [1.34, 5.43, 9.39], [0.03, 7.78, 9.4], [4.03, 5.4, 9.4], [2.66, 7.78, 9.39], [1.34, 5.43, 11.03], [5.38, 7.76, 11.03], [4.03, 5.43, 11.03], [2.69, 7.76, 11.03], [4.03, 8.54, 11.56], [0.0, 6.21, 11.56], [1.34, 8.54, 11.56], [2.69, 6.21, 11.56], [4.03, 8.54, 13.21], [0.0, 6.21, 13.21], [1.34, 8.54, 13.21], [2.69, 6.21, 13.21], [1.34, 5.43, 13.75], [5.38, 7.76, 13.75], [4.03, 5.43, 13.75], [2.69, 7.76, 13.75], [1.34, 5.43, 15.4], [5.38, 7.76, 15.4], [4.03, 5.43, 15.4], [2.69, 7.76, 15.4], [4.03, 8.54, 15.93], [0.0, 6.21, 15.93], [1.34, 8.54, 15.93], [2.69, 6.21, 15.93], [4.03, 8.54, 17.58], [0.0, 6.21, 17.58], [1.34, 8.54, 17.58], [2.69, 6.21, 17.58], [1.34, 5.43, 18.11], [5.38, 7.76, 18.11], [4.03, 5.43, 18.11], [2.69, 7.76, 18.11], [1.34, 5.43, 19.76], [5.38, 7.76, 19.76], [4.03, 5.43, 19.76], [2.69, 7.76, 19.76], [4.03, 8.54, 20.3], [0.0, 6.21, 20.3], [1.34, 8.54, 20.3], [2.69, 6.21, 20.3], [4.03, 8.53, 21.95], [5.37, 6.22, 21.93], [1.34, 8.53, 21.95], [2.7, 6.22, 21.92], [1.35, 5.52, 22.46], [5.37, 7.75, 22.47], [4.03, 5.43, 22.52], [2.7, 7.75, 22.47], [1.35, 5.43, 24.07], [5.37, 7.78, 24.15], [4.03, 5.44, 24.11], [2.69, 7.78, 24.15], [4.03, 8.56, 24.45], [5.35, 6.15, 24.79], [1.34, 8.56, 24.4], [2.72, 6.18, 24.83], [0.06, 6.08, 26.28], [1.78, 2.48, 44.55], [4.97, 4.44, 44.36], [4.06, 2.35, 44.47], [5.1, 0.19, 44.42], [4.06, 8.6, 43.28], [1.19, 3.86, 43.47], [2.63, 7.57, 42.9], [4.08, 5.52, 42.45], [3.58, 0.83, 42.31], [0.16, 2.75, 42.3], [2.89, 3.47, 42.32], [1.11, 5.37, 42.26], [1.25, 0.68, 42.38], [5.27, 7.87, 42.03], [1.44, 7.0, 41.27], [4.03, 2.36, 41.18], [2.94, 6.18, 40.38], [1.43, 3.98, 40.2], [1.75, 8.62, 40.2], [5.28, 1.29, 40.1], [2.62, 1.89, 39.95], [4.41, 3.9, 40.03], [4.13, 8.49, 39.89], [0.25, 6.35, 39.75], [4.09, 5.46, 38.94], [1.4, 0.8, 38.94], [2.52, 4.58, 38.15], [4.05, 2.43, 37.93], [3.73, 7.04, 37.85], [0.17, 9.08, 37.84], [2.85, 0.28, 37.72], [1.04, 2.32, 37.73], [1.36, 6.93, 37.64], [5.21, 4.78, 37.42], [1.4, 3.9, 36.63], [4.08, 8.56, 36.63], [2.96, 3.03, 35.84], [1.43, 0.88, 35.62], [1.76, 5.48, 35.54], [5.32, 7.52, 35.53], [2.63, 8.04, 35.42], [4.45, 0.77, 35.42], [4.12, 5.37, 35.33], [0.27, 3.22, 35.11], [4.09, 2.34, 34.32], [1.4, 7.0, 34.32], [2.52, 1.47, 33.53], [4.05, 8.63, 33.31], [3.73, 3.92, 33.23], [0.17, 5.97, 33.23], [2.85, 6.48, 33.11], [1.04, 8.52, 33.11], [1.36, 3.81, 33.03], [5.21, 1.67, 32.8], [1.4, 0.77, 32.01], [4.1, 5.46, 31.97], [2.96, 9.14, 31.21], [1.45, 7.07, 30.97], [1.76, 2.34, 30.9], [5.34, 4.33, 31.0], [2.63, 4.94, 30.81], [4.47, 6.91, 30.66], [4.12, 2.27, 30.74], [0.28, 0.1, 30.51], [4.12, 8.54, 29.64], [1.4, 3.9, 29.8], [2.55, 7.68, 28.77], [3.98, 5.6, 28.34], [3.7, 0.91, 28.76], [0.14, 2.9, 28.58], [2.79, 3.42, 28.49], [1.04, 5.46, 28.62], [1.33, 0.71, 28.4], [5.31, 8.06, 28.13], [1.28, 6.97, 27.48], [4.01, 2.19, 27.37], [2.64, 6.21, 26.34], [1.29, 3.85, 26.7], [2.56, 1.53, 26.29], [4.08, 3.85, 26.28]], "largest_force_eV_per_A": 0.056}, "notes_on_the_results": {"warnings": ["The slab of BeO carries a field, by which its levels are put 0.17 eV higher at the interface than in its middle. The values are less sure for that.", "Alone, the slab of BeO has states deep in its gap, as a face that isn't fully reconstructed does. Its bare levels, the dipole and the work may therefore be far from a real surface's, and so may the line-up where the crystals hardly bond.", "The slab of LaFeO₃ carries a field, by which its levels are put 0.18 eV higher at the interface than in its middle. The values are less sure for that.", "In the slab of LaFeO₃, the elements' potentials have shifted from the bulk's by amounts that differ by 0.27 eV, and their mean places its edges.", "LaFeO₃'s bare levels, and so the dipole, are those of its partly filled plane, and may be far from a real surface's. So may the line-up, where the crystals hardly bond.", "The joined cell has next to no gap in r²SCAN, so the offsets depend on how the states there are filled.", "The joined cell has rearranged, moving an atom of O in BeO by 2.8 Å, and another search could end elsewhere.", "Alone, the slab of BeO has rearranged, moving an atom of O by 1.6 Å. Its bare levels are that slab's, and the work is measured against it."]}, "run_times": ["structure search with the learned potential PET-MAD and D3 (224 atoms): 1,466 s on 16 vCPUs (AMD EPYC).", "r²SCAN+rVV10 potentials and edges of a bulk crystal in our DFT code, 2 runs (4 to 20 atoms): 3 to 11 s each on 16 vCPUs (AMD EPYC).", "HSE06 band edges of a bulk crystal in our DFT code, 2 runs (4 to 20 atoms): 4 to 29 s each on 16 vCPUs (AMD EPYC).", "r²SCAN+rVV10 relaxation of a slab in our DFT code, 7 runs (80 to 224 atoms): 107 to 1,737 s each on 16 vCPUs (AMD EPYC, Intel Xeon).", "r²SCAN+rVV10 single point of a slab in our DFT code, 7 runs (80 to 224 atoms): 45 to 1,858 s each on 16 vCPUs (AMD EPYC, Intel Xeon)."]}